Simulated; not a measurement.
{"formula": "La4SiSb2", "space_group": "I-42d", "property": "orbital make-up of the electronic states", "method": {"name": "r²SCAN+rVV10, with Löwdin's projections of the states", "program": "our DFT code", "known_error": "In our tests on 61 crystals, our DFT code and VASP agreed within 0.05 eV on a centre and 1 point on a share nine times in ten, but another choice of orbitals often changes a share by 10 to 60% of itself, and typically moves a centre by 0.1 eV, or by 0.3 for an early metal's d and 0.7 for a metal's p."}, "notes": ["Our DFT code projects the states on free atoms' orbitals, made orthogonal by Löwdin's method, and our own script averages over energy, so counts and shares are approximate.", "A shell's centre is the mean energy of the middle 80% of its filled states, over all its element's atoms, and its marks are the means around their 10% and 90% points. Its count includes its share of the bonds, so a formally empty shell has one too.", "Energies are from the Fermi level, and states are counted down to −12 eV, or −17 for La 5d, Si 3p, Sb 5s and Sb 5p. A shell may have gaps between its marks, so its centre is a mean and needn't be a level. Weight in a distant band can pull a mark far out, and the centre too.", "Densities of states are of both spins, and are converged to about 5%, except beside narrow peaks and in dips. Those at the Fermi level are averaged over about 0.1 eV, so beside a steep edge they take in its tail.", "The rest of the states lies in shells that aren't named, such as most elements' outer s, or in no orbital, as between the atoms. Most metals' empty p shells aren't projected on, so their neighbours' counts and shares take in part of that weight.", "The d shell of La is wide enough to take in part of the neighbours' states, so its weight in the filled states and at the Fermi level can be too high.", "The f shell of La is empty in the free atom, so its count is mixed in from other states, and its weight in the filled states and at the Fermi level depends much on the projection.", "These states are calculated without spin–orbit coupling, which would split Sb 5p."], "caution": "The crystal's structure or ground state is in some doubt; see the notes after the results.", "values": {"filled_shells": {"La 5d": {"electrons_per_atom": 2.1, "centre_eV": -2.08, "lower_mark_eV": null, "upper_mark_eV": -0.2}, "La 4f": {"electrons_per_atom": 0.1, "centre_eV": -1.57, "lower_mark_eV": -4.0, "upper_mark_eV": -0.2}, "Si 3p": {"electrons_per_atom": 3.0, "centre_eV": -1.56, "lower_mark_eV": -2.7, "upper_mark_eV": -1.1}, "Sb 5s": {"electrons_per_atom": 1.5, "centre_eV": -9.25, "lower_mark_eV": -9.5, "upper_mark_eV": -8.8}, "Sb 5p": {"electrons_per_atom": 3.6, "centre_eV": -2.52, "lower_mark_eV": -3.5, "upper_mark_eV": -1.5}}, "states_at_the_fermi_level_per_eV_per_atom": 0.93, "mean_states_per_eV_per_atom_in_ranges_from_the_fermi_level": {"−1.5 to 0 eV": 0.56, "−0.3 to 0 eV": 0.67, "0 to 0.3 eV": 0.95, "0 to 1.5 eV": 1.06}, "shares_at_the_fermi_level_percent": {"La 5d": 80, "La 4f": 7, "Sb 5p": 4, "Si 3p": 3, "the rest": 6}, "states_at_the_fermi_level_per_eV_per_atom_of_its_element": {"La 5d": 1.31, "La 4f": 0.11, "Si 3p": 0.19, "Sb 5s": 0.009, "Sb 5p": 0.13}}, "structure": {"cell": {"a": 9.505, "c": 9.678}, "sites": [["La", "16e", 0.069, 0.1913, 0.2966], ["Si", "4a", 0, 0, 0], ["Sb", "8d", 0.3842, 0.25, 0.125]], "relaxed_in": "r²SCAN+rVV10", "starting_structure": "a guess, made by putting other elements into another crystal's structure, and relaxing or resizing it with learned potentials"}, "ground_state": {"method": "r²SCAN+rVV10", "program": "our DFT code", "energy_above_hull_meV_per_atom": 7, "magnetic_order": "ferromagnetic", "kind_of_order_is_decided_in_this_method": false}, "notes_on_the_results": {"notes": ["Part of La 5d lies far down, among the s bands, which pull its lower mark down to −6.2 eV, so that isn't given as a value.", "Within 1.5 eV of the Fermi level the density of states, per eV and atom and averaged over about 0.1 eV, is highest (2.21) at the upper end of that range. Within 1.5 eV of the Fermi level it is lowest (0.014) at −0.70 eV.", "The remaining notes are on the crystal's structure and ground state.", "The magnetic order is undecided, since the lowest states are too close to rank with confidence. DFT often gives a metal weak moments that the real one lacks, so this one's may not be real."]}, "run_times": {"this_property": ["Our DFT code, r²SCAN+rVV10 single point with density of states (14 atoms, 6×6×6 k-mesh, 10×10×10 k-mesh for the density of states, spin-polarised): 3.7 min on 16 vCPUs (AMD EPYC)."]}}